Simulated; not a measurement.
{"series": "The clean faces of IrAl in Pm-3m (221)", "what_changes": "the face and its ending", "about": "These values are gathered from the members' own records, and the series may have further members that aren't given here. A pair of members is compared in the methods that have both. The methods disagree on it if two put it in opposite orders, each by more than any stated margin, and it's otherwise too close to tell if one is within that margin. Signs are counted likewise. A percentage is null where the mean size is within the margin. Agreement between methods doesn't show that they're right.", "quantities": [{"quantity": "the surface energy, in J/m²", "methods_and_checks": ["Plane-wave PAW DFT, with no Hubbard U or spin–orbit coupling. rev-vdW-DF2 made the structures, and the other functionals are single points on those. Each energy had a search for lower electronic states, and is extrapolated to no smearing. optB88-vdW is close kin to rev-vdW-DF2, so their agreement shows little, and RPBE has no dispersion, which leaves layered and molecular crystals strained or unbound. Each slab is at least 12 Å thick, with the same ending on both sides and its middle held, and was shaken and relaxed in the face's smallest cell, so no larger reconstruction was searched. optB88-vdW and RPBE have spin on a slab only where rev-vdW-DF2 found a moment. Only up to nine faces with the smallest cells were tried, and none whose two sides can't be alike. Surface energies are at the middle of the range of chemical potentials, whose limits are where the film lies beside its neighbours among the solids that were calculated, by each functional's static energies. The indices are those of a cell with sides of 3.006, 3.006 and 3.006 Å. These surface energies and work functions haven't been checked against measurements."], "members": [{"member": "(110), whose outer planes as cut, with their depths in Å, are AlIr 0.0; AlIr 2.1; AlIr 4.3; AlIr 6.4", "rev-vdW-DF2": 1.97, "r²SCAN+rVV10": 2.31, "optB88-vdW": 1.79, "RPBE": 1.57}, {"member": "(111), ending 1, whose outer planes as cut, with their depths in Å, are Al 0.0; Ir 0.9; Al 1.7; Ir 2.6", "rev-vdW-DF2": 1.99, "r²SCAN+rVV10": 2.34, "optB88-vdW": 1.83, "RPBE": 1.7}, {"member": "(210), ending 1, whose outer planes as cut, with their depths in Å, are Al 0.0; Ir 0.7; Al 1.3; Ir 2.0", "rev-vdW-DF2": 2.11, "r²SCAN+rVV10": 2.4, "optB88-vdW": 1.96, "RPBE": 1.79}, {"member": "(211), whose outer planes as cut, with their depths in Å, are AlIr 0.0; AlIr 1.2; AlIr 2.5; AlIr 3.7", "rev-vdW-DF2": 2.35, "r²SCAN+rVV10": 2.72, "optB88-vdW": 2.16, "RPBE": 1.96}, {"member": "(100), ending 1, whose outer planes as cut, with their depths in Å, are Al 0.0; Ir 1.5; Al 3.0; Ir 4.5", "rev-vdW-DF2": 2.72, "r²SCAN+rVV10": 3.02, "optB88-vdW": 2.6, "RPBE": 2.39}, {"member": "(210), ending 2, whose outer planes as cut, with their depths in Å, are Ir 0.0; Al 0.7; Ir 1.3; Al 2.0", "rev-vdW-DF2": 2.82, "r²SCAN+rVV10": 3.19, "optB88-vdW": 2.6, "RPBE": 2.34}, {"member": "(111), ending 2, whose outer planes as cut, with their depths in Å, are Ir 0.0; Al 0.9; Ir 1.7; Al 2.6", "rev-vdW-DF2": 2.97, "r²SCAN+rVV10": 3.38, "optB88-vdW": 2.74, "RPBE": 2.5}, {"member": "(100), ending 2, whose outer planes as cut, with their depths in Å, are Ir 0.0; Al 1.5; Ir 3.0; Al 4.5", "rev-vdW-DF2": 3.56, "r²SCAN+rVV10": 3.94, "optB88-vdW": 3.31, "RPBE": 3.02}], "agreement": {"margin": 0.03, "all methods": {"on_each_member's_sign": {"agree": 8, "disagree": 0}, "on_each_pair's_order": {"agree": 26, "disagree": 1, "too_close_to_tell": 1}}, "r²SCAN+rVV10 against rev-vdW-DF2": {"on_each_member's_sign": {"agree": 8, "disagree": 0}, "on_each_pair's_order": {"agree": 27, "disagree": 0, "too_close_to_tell": 1}, "mean_difference": 0.351, "mean_absolute_difference_as_percent_of_the_mean_size": 13.7, "mean_absolute_difference_in_changes_between_members_as_percent_of_their_mean_size": 7.3}, "optB88-vdW against rev-vdW-DF2": {"on_each_member's_sign": {"agree": 8, "disagree": 0}, "on_each_pair's_order": {"agree": 26, "disagree": 0, "too_close_to_tell": 2}, "mean_difference": -0.187, "mean_absolute_difference_as_percent_of_the_mean_size": 7.3, "mean_absolute_difference_in_changes_between_members_as_percent_of_their_mean_size": 8.1}, "RPBE against rev-vdW-DF2": {"on_each_member's_sign": {"agree": 8, "disagree": 0}, "on_each_pair's_order": {"agree": 26, "disagree": 1, "too_close_to_tell": 1}, "mean_difference": -0.403, "mean_absolute_difference_as_percent_of_the_mean_size": 15.7, "mean_absolute_difference_in_changes_between_members_as_percent_of_their_mean_size": 16.1}}}]}